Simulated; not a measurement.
{"material": "amorphous Si₈₆Al₈Ti₆ oxynitride with 29% N", "family": "silicate, aluminate and oxynitride glasses", "design": {"Al": 8, "Mg": 0, "Sr": 0, "La": 0, "Y": 0, "Sc": 0, "Ta": 0, "Ti": 6, "nitrogen": 29}, "nominal_atomic_percent": {"Si": 31.71, "Al": 2.95, "Ti": 2.21, "O": 44.82, "N": 18.31}, "method": "One small cell of this glass, which a learned potential quenched from the melt. r²SCAN in the DFT code relaxed the atoms without spin, in a cell whose volume the potential had set, and HSE06 was run on the result. A gap lies between a cell's highest filled and lowest empty levels at Γ, so tail and defect states count. The formation energy is from the elements' crystals and O₂ and N₂ molecules, with no correction. The quench is many orders of magnitude faster than any real melt's, and the glass has no hydrogen or pores, so a deposited film may be denser or lighter. This composition may crystallise, unmix or lose nitrogen when it is really melted.", "check_against_measurements": "None of these values has been checked against measurements.", "atoms_in_the_cell": {"Al": 2, "N": 14, "O": 34, "Si": 24, "Ti": 2}, "shows_crystalline_order": false, "formation_energy_ev_per_atom": -2.312, "r2scan_gap_ev": 1.233, "hse06_gap_ev": 2.257, "relaxation": {"converged": true, "steps": 5, "energy_change_ev": -0.13, "largest_force_left_ev_per_angstrom": 0.045}, "structure_from_the_learned_potential": {"cubic_cell_side_angstrom": 9.992, "positions_angstrom": {"Al": [[6.445, 7.563, 7.175], [3.788, 3.585, 9.33]], "N": [[2.22, 3.956, 8.481], [5.437, 9.846, 9.572], [1.815, 6.671, 7.762], [8.951, 1.737, 2.116], [7.699, 3.447, 7.422], [7.626, 6.372, 7.846], [3.883, 2.187, 0.538], [1.581, 6.161, 0.518], [8.235, 9.407, 0.727], [9.637, 5.088, 8.544], [6.74, 8.96, 5.953], [0.565, 7.192, 5.703], [8.908, 6.866, 0.697], [7.652, 7.617, 3.584]], "O": [[2.992, 9.582, 4.881], [8.012, 0.942, 4.635], [6.003, 1.729, 6.181], [4.28, 2.518, 3.222], [3.353, 0.304, 2.417], [6.663, 1.79, 0.755], [1.271, 9.508, 6.86], [8.614, 5.262, 5.564], [3.691, 9.732, 7.503], [4.538, 5.113, 9.642], [5.242, 2.609, 8.545], [8.967, 1.799, 9.456], [5.008, 4.808, 4.127], [8.189, 0.795, 7.258], [5.177, 4.336, 6.65], [1.524, 4.417, 5.996], [5.09, 8.569, 3.65], [5.864, 6.719, 5.563], [5.602, 4.317, 1.802], [5.963, 6.904, 1.149], [9.755, 8.347, 8.508], [3.207, 8.309, 9.799], [9.946, 4.223, 1.446], [0.914, 8.736, 0.914], [6.907, 3.04, 3.657], [7.249, 4.922, 0.064], [5.047, 7.602, 8.111], [9.631, 3.13, 3.921], [3.336, 6.163, 5.554], [1.761, 2.454, 2.272], [2.817, 7.851, 2.504], [2.536, 1.871, 6.444], [0.211, 2.499, 7.245], [0.21, 6.255, 3.035]], "Si": [[0.212, 2.895, 2.369], [4.778, 5.467, 5.541], [0.802, 8.006, 7.261], [3.288, 1.881, 2.075], [8.315, 5.896, 9.332], [3.524, 9.051, 3.411], [5.291, 1.433, 9.895], [2.66, 0.218, 6.379], [8.286, 2.187, 3.644], [9.522, 8.469, 0.125], [6.325, 8.059, 4.589], [1.354, 5.431, 8.871], [1.665, 3.148, 7.055], [5.774, 5.355, 0.612], [1.83, 6.021, 6.16], [7.19, 0.581, 6.008], [8.165, 1.159, 0.733], [6.055, 3.039, 7.157], [2.249, 7.752, 0.946], [5.469, 3.597, 3.198], [4.358, 8.892, 8.773], [8.786, 2.161, 7.891], [0.213, 5.819, 1.486], [8.457, 5.003, 7.163]], "Ti": [[7.346, 7.929, 1.711], [9.193, 6.634, 4.491]]}}, "structure_relaxed_by_dft": {"cubic_cell_side_angstrom": 9.992, "positions_angstrom": {"Al": [[6.408, 7.56, 7.186], [3.801, 3.585, 9.339]], "N": [[2.228, 3.944, 8.482], [5.418, 9.835, 9.538], [1.831, 6.67, 7.764], [8.936, 1.738, 2.117], [7.709, 3.463, 7.395], [7.618, 6.389, 7.836], [3.886, 2.192, 0.539], [1.56, 6.158, 0.529], [8.247, 9.406, 0.715], [9.65, 5.127, 8.53], [6.718, 8.967, 5.969], [0.589, 7.193, 5.712], [8.886, 6.861, 0.701], [7.659, 7.665, 3.585]], "O": [[2.974, 9.572, 4.875], [8.014, 0.928, 4.646], [6.0, 1.736, 6.189], [4.286, 2.512, 3.214], [3.351, 0.305, 2.397], [6.653, 1.77, 0.759], [1.257, 9.506, 6.864], [8.6, 5.307, 5.54], [3.691, 9.727, 7.487], [4.552, 5.116, 9.648], [5.252, 2.621, 8.545], [8.961, 1.833, 9.459], [5.015, 4.805, 4.114], [8.171, 0.803, 7.278], [5.19, 4.353, 6.646], [1.51, 4.421, 6.005], [5.088, 8.586, 3.641], [5.864, 6.725, 5.556], [5.63, 4.29, 1.798], [6.047, 6.863, 1.105], [9.761, 8.322, 8.521], [3.184, 8.307, 9.797], [9.938, 4.224, 1.493], [0.903, 8.723, 0.946], [6.916, 3.027, 3.674], [7.265, 4.875, 0.021], [4.995, 7.574, 8.099], [9.639, 3.09, 3.942], [3.349, 6.16, 5.551], [1.759, 2.452, 2.281], [2.822, 7.85, 2.509], [2.535, 1.867, 6.442], [0.205, 2.503, 7.232], [0.203, 6.285, 3.049]], "Si": [[0.21, 2.876, 2.391], [4.797, 5.459, 5.522], [0.814, 8.007, 7.287], [3.289, 1.889, 2.073], [8.308, 5.892, 9.32], [3.513, 9.065, 3.406], [5.288, 1.417, 9.895], [2.65, 0.211, 6.377], [8.285, 2.171, 3.655], [9.526, 8.464, 0.134], [6.316, 8.073, 4.591], [1.374, 5.425, 8.876], [1.67, 3.141, 7.057], [5.811, 5.309, 0.598], [1.854, 6.013, 6.171], [7.186, 0.591, 6.017], [8.16, 1.163, 0.721], [6.055, 3.052, 7.154], [2.242, 7.758, 0.952], [5.483, 3.583, 3.195], [4.332, 8.878, 8.76], [8.782, 2.175, 7.888], [0.19, 5.815, 1.505], [8.457, 5.034, 7.146]], "Ti": [[7.331, 7.952, 1.71], [9.218, 6.693, 4.51]]}}, "run_times": ["a learned potential's quench at 7 K/ps in LAMMPS, 4 melts to a run, 4 runs (399 to 404 atoms): 4,977 to 5,112 s each on 4 vCPUs (AMD EPYC).", "a learned potential's quench of 6 small cells in LAMMPS (79 atoms): 254 s on 4 vCPUs (AMD EPYC).", "r²SCAN relaxation, 6 runs (76 to 81 atoms): 14 to 73 s each on 16 vCPUs (AMD EPYC).", "r²SCAN single point, 6 runs (76 to 81 atoms): 8 to 11 s each on 16 vCPUs (AMD EPYC).", "HSE06 single point, 6 runs (76 to 81 atoms): 17 to 24 s each on 16 vCPUs (AMD EPYC)."]}